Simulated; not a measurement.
{"material": "Fm-3m Pd(110) on Pnnm InS(100)", "family": "metals on semiconductors and insulators", "design": {"substrate": "InS", "film": "Pd", "fit": 1}, "method": "One abrupt interface between two stoichiometric slabs in vacuum, at 0 K, with the film strained to the substrate. Indices are on the axes of each space group's standard setting. Each crystal was relaxed beforehand in r²SCAN+rVV10 in VASP. The learned potential PET-MAD ranked its faces and endings, and with D3 chose the arrangement, and but for magnetic metals and some other magnets set the film's thinning and inner displacements and each slab's far face, which DFT holds as they are. r²SCAN+rVV10 in our DFT code (PAW, 480 eV, dipole correction) relaxed up to 6 Å on each side of the interface, and the same atoms of each slab alone, for up to three pairs of endings. The values are those of the pair with the highest work of separation less the cost of its two cuts, which is the potential's less what the bare slabs gain in DFT. Band edges are those of the unstrained bulk crystals in HSE06, plus any spin–orbit shift from r²SCAN in VASP, lined up by the atoms' potentials in each slab's middle, and followed to the interface along any field there.", "check_against_measurements": {"summary": "The barriers were compared with published measurements on 249 pairs, whatever face was measured and with a pair's two barriers related by its measured gap, and were 0.45 eV off for electrons and 0.53 for holes (root mean square), with the largest misses on wide gaps. Their differences between two substrates under one metal beat predicting none, though for electrons only narrowly without the gaps of over 5 eV, but those between two metals on one substrate didn't: they were 0.44 eV off against 0.38, though 70% of those measured at 0.2 eV or more had the right sign. The works were compared with those of 62 pairs, mostly from liquid drops on ceramics or glass and then raised by 28% (the median by which the solid metals' calculated surface energies exceed their liquids' measured surface tensions), and were 0.76 J/m² too high on average, most of all on nitrides, SiC and diamond, and their differences were worse than predicting none (1.04 against 0.54 J/m²). The dipole is unchecked. Where two metals' barriers were calculated to differ by 0.65 eV or more, the measured difference was typically a third of that, so a ranking of metals is the calculation's, and may not hold in real contacts. The 25 electron barriers that were calculated at 0.6 eV or less, with 1.5 eV or more for holes, were 0.5 eV too low on average. About a fifth of the library was added after this comparison: most of its magnets, ordered alloys and semimetals, every crystal of over 24 atoms, and those with Pr, Nd or a noble gas. Eleven electron barriers with those metals, seven of them Cr's, were then 0.77 eV off, or 0.43 without Cr on BN, which was 2.2 eV too low. Three more were stopped unfinished.", "properties": {"electron barrier": {"bar": "missed, with an error in a change of substrate of 0.63 eV, against a bar of 0.40 and 1.31 for predicting no change", "least_change_taken_as_resolved": "0.65 eV"}, "hole barrier": {"bar": "missed, with an error in a change of substrate of 0.80 eV, against a bar of 0.40 and 1.71 for predicting no change", "least_change_taken_as_resolved": "0.8 eV"}}, "failed": {"a barrier's change between two metals on one substrate": "an error of 0.44 eV, against a bar of 0.40 and 0.38 for predicting no change", "work of separation": "an error in a change of 1.04 J/m², against a bar of 0.45 and 0.54 for predicting no change"}}, "known_limit": "Against measurements of liquid metals on crystals with a gap, this method's works of separation did worse than predicting no change. They are those of ideal, clean faces, and can be many times the measured ones, above all on diamond, SiC and nitrides.", "warnings": ["Nothing tests how far the two crystals would react in time, or whether this interface could be grown. Other faces, endings or oxygen contents can give very different values."], "caution": "Some of these results are doubtful; see the notes after them.", "substrate": {"formula": "InS", "space_group": "Pnnm", "lattice_lengths_A": [4.488, 10.7, 3.954], "face": "(100)", "cells_in_the_ending": 1, "outer_planes_before_relaxing": "S, In at 1.6 Å, S at 2.2 Å, In at 2.7 Å (the cut goes through a plane of S₂, and leaves it partly filled, with S)", "on_the_relaxed_bare_face": "each element's outermost atom lies at a depth of 0.0 Å for S and 1.3 Å for In", "hse06_gap_eV": 1.89, "r2scan_rvv10_gap_without_spin_orbit_coupling_eV": 1.48, "spin_orbit_coupling_included": true, "bare_ionisation_energy_eV": 7.28, "bare_electron_affinity_eV": 5.4}, "film": {"formula": "Pd", "space_group": "Fm-3m", "lattice_lengths_A": [3.897, 3.897, 3.897], "face": "(110)", "cells_in_the_ending": 1, "outer_planes_before_relaxing": "Pd, Pd at 1.4 Å, Pd at 2.8 Å", "note": "The lattice lengths are the unstrained crystal's, and the bare levels the strained film's.", "bare_work_function_eV": 4.92}, "fit": "4 cells of Pd(110) on 1 of InS(100), with [001] along [001], in 42.3 Å² and 76 atoms; the film is strained by +1.5% and −2.9% in the plane and +0.7% along its normal", "values": {"electron_barrier_eV": 0.34, "hole_barrier_eV": 1.54, "work_of_separation_J_per_m2": 2.42, "shortest_distance_across_A": 2.24, "interface_dipole_eV": -0.82}, "standard_errors": {}, "definitions": {"electron_barrier_eV": "The substrate's conduction edge less the Fermi level.", "hole_barrier_eV": "The Fermi level less the substrate's valence edge.", "work_of_separation_J_per_m2": "The energy to part the interface into two relaxed slabs, with the film still strained.", "shortest_distance_across_A": "The shortest distance between an atom of the substrate and one of the film.", "interface_dipole_eV": "How far joining raises the film's levels against the substrate's, from where a common vacuum level puts them."}, "search": ["the learned potential PET-MAD, with D3's dispersion, relaxed 32 placings, and has a work of separation of 2.44 J/m² for this one", "InS ends, before relaxing and in one cell of its face, in S, In at 1.6 Å, S at 2.2 Å, In at 2.7 Å (the cut goes through a plane of S₂, and leaves it partly filled, with S)"], "other_endings": [], "bonding": "shortest distance across 2.24 Å (Pd–S, the film's atom first); contacts within 1.17 times their covalent radii and 0.7 Å of both atoms' shortest: Pd–S 16.5 per nm² at 2.24–2.50 Å, Pd–In 16.5 per nm² at 2.62–2.69 Å", "structure": {"cell_A": [[3.954, 0.0, 0.0], [0.0, 10.7, 0.0], [0.0, 0.0, 50.4]], "symbols": "S In S In In S S In In S S In In S S In In S S In In S S In In S S In In S S In In S S In In S In S Pd Pd Pd Pd Pd Pd Pd Pd Pd Pd Pd Pd Pd Pd Pd Pd Pd Pd Pd Pd Pd Pd Pd Pd Pd Pd Pd Pd Pd Pd Pd Pd Pd Pd Pd Pd", "substrate_atoms": 40, "positions_from_the_learned_potential_A": [[0.0, 6.6, 7.34], [1.98, 6.92, 8.68], [1.98, 9.19, 9.83], [1.97, 4.71, 10.54], [0.0, 9.35, 11.38], [3.95, 3.4, 11.55], [0.01, 6.92, 12.2], [3.95, 1.15, 12.68], [1.98, 6.64, 13.82], [1.98, 1.64, 14.24], [1.98, 9.06, 14.41], [1.98, 4.07, 14.89], [0.0, 9.42, 16.01], [0.0, 3.71, 16.49], [0.0, 6.99, 16.66], [0.0, 1.28, 17.13], [1.98, 6.62, 18.26], [1.98, 1.64, 18.73], [1.98, 9.06, 18.9], [1.98, 4.07, 19.38], [0.0, 9.42, 20.5], [0.0, 3.71, 20.98], [0.0, 6.99, 21.15], [0.0, 1.28, 21.62], [1.98, 6.62, 22.74], [1.98, 1.64, 23.22], [1.98, 9.06, 23.39], [1.98, 4.07, 23.86], [0.0, 9.42, 24.99], [0.0, 3.68, 25.48], [3.94, 6.98, 25.56], [0.01, 1.26, 26.23], [1.96, 6.38, 27.03], [1.99, 1.51, 27.87], [1.92, 8.49, 28.49], [1.98, 3.99, 28.46], [1.92, 7.23, 30.86], [3.95, 4.36, 30.01], [3.89, 9.75, 29.76], [1.97, 1.74, 31.38], [3.9, 0.45, 43.06], [1.92, 1.79, 41.78], [3.9, 0.46, 40.36], [1.92, 1.79, 38.98], [3.9, 0.45, 37.63], [1.92, 1.8, 36.26], [3.9, 0.43, 34.88], [1.92, 1.79, 33.6], [3.91, 0.44, 31.98], [3.9, 3.13, 43.06], [1.92, 4.47, 41.78], [3.9, 3.13, 40.36], [1.92, 4.47, 38.98], [3.9, 3.13, 37.63], [1.92, 4.47, 36.22], [3.9, 3.15, 34.87], [1.92, 4.48, 33.41], [3.9, 3.12, 32.0], [3.9, 5.8, 43.06], [1.92, 7.14, 41.78], [3.9, 5.81, 40.36], [1.92, 7.14, 38.98], [3.9, 5.8, 37.63], [1.92, 7.13, 36.26], [3.9, 5.79, 34.82], [1.92, 7.13, 33.54], [3.9, 5.8, 31.91], [3.9, 8.48, 43.06], [1.92, 9.82, 41.78], [3.9, 8.48, 40.36], [1.92, 9.82, 38.98], [3.9, 8.48, 37.63], [1.92, 9.81, 36.24], [3.9, 8.47, 34.89], [1.92, 9.82, 33.46], [3.9, 8.49, 32.13]], "relaxed_positions_A": [[0.0, 6.6, 7.34], [1.98, 6.92, 8.68], [1.98, 9.19, 9.83], [1.97, 4.71, 10.54], [0.0, 9.35, 11.38], [3.95, 3.4, 11.55], [0.01, 6.92, 12.2], [3.95, 1.15, 12.68], [1.98, 6.64, 13.82], [1.98, 1.64, 14.24], [1.98, 9.06, 14.41], [1.98, 4.07, 14.89], [0.0, 9.42, 16.01], [0.0, 3.71, 16.49], [0.0, 6.99, 16.66], [0.0, 1.28, 17.13], [1.98, 6.62, 18.26], [1.98, 1.64, 18.73], [1.98, 9.06, 18.9], [1.98, 4.07, 19.38], [0.0, 9.42, 20.5], [0.0, 3.71, 20.98], [0.0, 6.99, 21.15], [0.0, 1.28, 21.62], [1.98, 6.62, 22.74], [1.98, 1.64, 23.22], [1.98, 9.06, 23.39], [1.98, 4.07, 23.86], [0.0, 9.42, 24.99], [-0.0, 3.67, 25.46], [3.94, 6.98, 25.57], [-0.0, 1.25, 26.22], [1.97, 6.42, 27.1], [1.98, 1.54, 27.83], [1.93, 8.6, 28.44], [1.96, 4.0, 28.48], [1.93, 7.28, 30.85], [3.94, 4.34, 30.0], [3.9, 9.81, 29.77], [1.94, 1.75, 31.4], [3.91, 0.45, 43.09], [1.93, 1.79, 41.81], [3.91, 0.46, 40.39], [1.93, 1.8, 39.02], [3.91, 0.46, 37.66], [1.93, 1.8, 36.3], [3.91, 0.44, 34.92], [1.93, 1.81, 33.65], [3.91, 0.46, 32.02], [3.91, 3.13, 43.09], [1.93, 4.47, 41.81], [3.91, 3.13, 40.39], [1.93, 4.47, 39.02], [3.91, 3.13, 37.66], [1.93, 4.48, 36.25], [3.91, 3.16, 34.9], [1.93, 4.49, 33.41], [3.91, 3.13, 32.05], [3.91, 5.8, 43.09], [1.93, 7.14, 41.81], [3.91, 5.81, 40.39], [1.93, 7.15, 39.02], [3.91, 5.81, 37.66], [1.93, 7.14, 36.28], [3.91, 5.8, 34.84], [1.93, 7.14, 33.54], [3.91, 5.83, 31.88], [3.91, 8.48, 43.09], [1.93, 9.82, 41.81], [3.91, 8.48, 40.39], [1.93, 9.82, 39.02], [3.91, 8.48, 37.66], [1.93, 9.82, 36.27], [3.91, 8.49, 34.9], [1.93, 9.83, 33.48], [3.91, 8.53, 32.12]], "largest_force_eV_per_A": 0.011}, "notes_on_the_results": {"warnings": ["InS's bare levels, and so the dipole, are those of its partly filled plane, and may be far from a real surface's. So may the line-up, where the crystals hardly bond.", "The joined cell has rearranged, moving an atom of In in InS by 3.2 Å, and another search could end elsewhere.", "The crystals have begun to react or mix, and the values include that. These atoms have lost at least half of their shortest bonds to their own crystal, and are bonded to the other: 1 In of InS (from S to Pd), 1 In of InS (from In to Pd) and 1 S of InS (from In to Pd)."]}, "run_times": ["structure search with the learned potential PET-MAD and D3 (76 atoms): 179 s on 16 vCPUs (AMD EPYC).", "r²SCAN+rVV10 potentials and edges of a bulk crystal in our DFT code (8 atoms): 10 s on 16 vCPUs (Intel Xeon).", "HSE06 band edges of a bulk crystal in our DFT code (8 atoms): 8 s on 16 vCPUs (AMD EPYC).", "r²SCAN+rVV10 relaxation of a slab in our DFT code, 3 runs (36 to 76 atoms): 54 to 208 s each on 16 vCPUs (AMD EPYC, Intel Xeon).", "r²SCAN+rVV10 single point of a slab in our DFT code, 3 runs (36 to 76 atoms): 42 to 471 s each on 16 vCPUs (AMD EPYC, Intel Xeon)."]}